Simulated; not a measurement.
{"formula": "Ag4MnGe2S7", "space_group": "Cc", "property": "surface energy and band edges", "of": {"face": "(1 1 0)", "terminations": ["S, with Ag (out of AgS) at 0.40 Å, AgS at 0.88 Å, Ag at 1.29 Å, GeS at 1.69 Å, MnS2 at 2.03 Å, S at 2.67 Å, Ag at 2.89 Å, Ag at 2.97 Å and S at 3.41 Å beneath it as cut", "S (out of AgS), with MnS at 0.64 Å beneath it as cut"]}, "method": {"name": "r²SCAN on a slab, with HSE06 for the band edges that are marked so", "program": "dft", "known_error": "We haven't tested such a face's values against measurement."}, "notes": ["The slab was started in the crystal's magnetic order, and no other was tried at the face.", "The moments are sizes, for each element's outermost atoms, however deep those lie. Each is within a sphere whose radius is about 0.4 of its atom's shortest bond, so a change in that bond at the face changes the value by that alone.", "The cut isn't flat, but goes round some atoms.", "The cut breaks 7.1 Ag–S (2.51 to 2.68 Å), 2.0 Mn–S (2.45 Å) and 1.0 Ge–S (2.31 Å) bonds per nm², for the two new faces together.", "The slab's two sides differ, so its energy and stress are their means, and any pair of numbers is in the order of the terminations.", "The slab's atoms weren't shaken in DFT, so any distortion that orders the orbitals at the face may have been missed. In our tests with a U on six faces whose ions have a choice of orbitals, shaking lowered two surface energies, by 12 and 23%.", "The slab is bare and stoichiometric. A learned potential (PET-OMat) chose its cut and starting positions, from which r²SCAN relaxed it, with its middle held. A reconstruction may have been missed.", "The remaining notes are on the crystal's structure and ground state.", "r²SCAN can choose the wrong magnetic order, or give one to a crystal that really has none."], "caution": "Some of these results are doubtful; see the notes after them.", "structure": {"cell": {"a": 17.499, "b": 6.776, "c": 10.463, "beta": 93.29}, "sites": [["Ag", "4a", 0, 0.1222, 0], ["Ag", "4a", 0.0596, 0.3164, 0.3444], ["Ag", "4a", 0.2143, 0.3017, 0.0687], ["Ag", "4a", 0.2771, 0.1676, 0.4489], ["Mn", "4a", 0.4307, 0.1805, 0.1574], ["Ge", "4a", 0.1408, 0.1731, 0.7396], ["Ge", "4a", 0.3533, 0.3265, 0.7943], ["S", "4a", 0.0495, 0.2073, 0.582], ["S", "4a", 0.1042, 0.3332, 0.9072], ["S", "4a", 0.1745, 0.135, 0.2705], ["S", "4a", 0.245, 0.3348, 0.6575], ["S", "4a", 0.3353, 0.1785, 0.9788], ["S", "4a", 0.3846, 0.3615, 0.3368], ["S", "4a", 0.4443, 0.1753, 0.6916]], "relaxed_in": "r²SCAN", "starting_structure": "a guess, made by putting other elements into another crystal's structure, and relaxing or resizing it with learned potentials", "slab": {"atoms": 112, "thickness_A": 25.3, "surface_cell": {"a": 9.38, "b": 10.46, "gamma": 93.1}}}, "values": {"mean_surface_energy_J_per_m2": 0.39, "ionisation_energy_eV": null, "electron_affinity_eV": null, "mean_tensile_surface_stress_averaged_over_directions_N_per_m": 0.0, "outer_atoms_move_out_from_slab_middle_A": [{"S": 0.22}, {"S": -0.03}], "moment_within_spheres_of_topmost_atoms_μB": [{"Mn": 4.11}, {"Mn": 4.13}], "their_moment_within_spheres_in_the_crystal_μB": [{"Mn": 4.18}, {"Mn": 4.18}]}, "ground_state": {"method": "r²SCAN", "program": "dft", "energy_above_hull_meV_per_atom": 1, "magnetic_order": "antiferromagnetic"}, "notes_on_the_results": {"notes": ["Once relaxed, the slab seems to have an electric field inside, which tilts its levels from one face to the other. So its levels are unreliable, and aren't given as values.", "Relaxing moves Ag atoms by up to 1.1 Å, so the values are of a face that has rearranged, and may no longer end as it was cut.", "The remaining notes are on the crystal's structure and ground state.", "Without a U, the gap in r²SCAN of a compound with moments on an open d shell can be several times too narrow."]}, "run_times": {"this_property": ["The learned potential PET-OMat, first guess at the structure, which DFT may not use (56 atoms): 11 s on 4 vCPUs (AMD EPYC).", "The learned potential PET-OMat, screening and relaxations of candidate slabs, 8 runs: from 8 s (at most 96 atoms) to 12 min (at most 173 atoms, 12 faces) on 16 vCPUs (AMD EPYC), summing to 23 min.", "r²SCAN single point, 25 runs (spin-polarised): from 36 s (56 atoms, 12 k-points) to 13 min (56 atoms, 160 k-points) on 16 vCPUs, summing to 1.9 h.", "r²SCAN single point, 8 runs (spin-polarised): from 12 min (168 atoms, 16 k-points, cell with vacuum) to 54 min (168 atoms, 24 k-points, cell with vacuum) on 32 vCPUs, summing to 3.4 h.", "r²SCAN relaxation in a fixed cell, 4 runs (spin-polarised, cell with vacuum): from 2.6 min (56 atoms, 4 k-points, 6 steps) to 5.6 min (112 atoms, 2 k-points, 6 steps) on 16 vCPUs, summing to 17 min.", "r²SCAN single point with band energies, 3 runs (spin-polarised): from 59 s (56 atoms, 8 k-points, bands at 1 k-point) to 16 min (168 atoms, 4 k-points, bands at 14 k-points, cell with vacuum) on 16 vCPUs, summing to 29 min.", "HSE06 single point with band energies (56 atoms, 4 k-points, bands at 1 k-point, spin-polarised): 1.9 min on 32 vCPUs (AMD EPYC).", "HSE06 single point, 2 runs (spin-polarised, cell with vacuum): 6.5 min (112 atoms, 1 k-point) and 11 min (56 atoms, 4 k-points) on 16 vCPUs (Intel Xeon).", "Together these used 164 vCPU-hours.", "These runs were for 10 cuts of its faces together."]}}